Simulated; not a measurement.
{"series": "Adsorption of the methylchlorosilanes on chlorinated monoclinic HfO₂(-111), with 2.3 terminal Cl and 6.9 bridging Cl per nm²", "what_changes": "the number of Cl", "about": "These values are gathered from the members' own records, and the series may have further members that aren't given here. A pair of members is compared in the methods that have both. The methods disagree on it if two put it in opposite orders, each by more than any stated margin, and it's otherwise too close to tell if one is within that margin. Signs are counted likewise. A percentage is null where the mean size is within the margin. Agreement between methods doesn't show that they're right.", "quantities": [{"quantity": "adsorption energy, in eV", "methods_and_checks": ["Plane-wave PAW DFT, with one adsorbate in a periodic slab's cell. A learned potential proposed the poses, r²SCAN+rVV10 relaxed the best, and the other functionals took its lowest structure, which they relaxed again on metals and left as it was elsewhere, so another form may be lower in them. Each value is for the lowest structure found in which the adsorbate stays whole, counted from the clean slab and the free adsorbate, and is negative for binding. A member that reacted in every start, or in effect in its lowest structure, is missing. Reactions weren't searched for and no barrier was calculated, so a member with no remark on a lower product may be only metastable too. Members can also differ in their cell, as each one's coverage shows, and unlike surfaces in their slab's thickness and in how fully they're ended."], "members": [{"member": "SiMe4", "note": "0.8 per nm²; no bond to the surface; its class is unchecked against measurements", "r²SCAN+rVV10": -0.36, "rev-vdW-DF2": -0.33, "RPBE-D3": -0.38, "HSE06-D3": -0.48, "ωB97M-V": -0.43}, {"member": "SiMe3Cl", "note": "0.8 per nm²; no bond to the surface; its class is unchecked against measurements", "r²SCAN+rVV10": -0.41, "rev-vdW-DF2": -0.38, "RPBE-D3": -0.4, "HSE06-D3": -0.54, "ωB97M-V": -0.48}, {"member": "SiCl4", "note": "0.8 per nm²; no bond to the surface; its class is unchecked against measurements", "r²SCAN+rVV10": -0.36, "rev-vdW-DF2": -0.33, "RPBE-D3": -0.35, "HSE06-D3": -0.52, "ωB97M-V": -0.43}], "agreement": {"margin": 0.05, "all methods": {"on_each_member's_sign": {"agree": 3, "disagree": 0}, "on_each_pair's_order": {"agree": 0, "disagree": 0, "too_close_to_tell": 3}}, "rev-vdW-DF2 against r²SCAN+rVV10": {"on_each_member's_sign": {"agree": 3, "disagree": 0}, "on_each_pair's_order": {"agree": 0, "disagree": 0, "too_close_to_tell": 3}, "mean_difference": 0.03, "mean_absolute_difference_as_percent_of_the_mean_size": 8.0, "mean_absolute_difference_in_changes_between_members_as_percent_of_their_mean_size": null}, "RPBE-D3 against r²SCAN+rVV10": {"on_each_member's_sign": {"agree": 3, "disagree": 0}, "on_each_pair's_order": {"agree": 0, "disagree": 0, "too_close_to_tell": 3}, "mean_difference": 0.0, "mean_absolute_difference_as_percent_of_the_mean_size": 3.5, "mean_absolute_difference_in_changes_between_members_as_percent_of_their_mean_size": null}, "HSE06-D3 against r²SCAN+rVV10": {"on_each_member's_sign": {"agree": 3, "disagree": 0}, "on_each_pair's_order": {"agree": 0, "disagree": 0, "too_close_to_tell": 3}, "mean_difference": -0.137, "mean_absolute_difference_as_percent_of_the_mean_size": 36.3, "mean_absolute_difference_in_changes_between_members_as_percent_of_their_mean_size": null}, "ωB97M-V against r²SCAN+rVV10": {"on_each_member's_sign": {"agree": 3, "disagree": 0}, "on_each_pair's_order": {"agree": 0, "disagree": 0, "too_close_to_tell": 3}, "mean_difference": -0.07, "mean_absolute_difference_as_percent_of_the_mean_size": 18.6, "mean_absolute_difference_in_changes_between_members_as_percent_of_their_mean_size": null}}}]}